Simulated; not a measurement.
{"formula": "ZrNbSe4", "space_group": "C2/m", "property": "Bader charges", "method": {"name": "r²SCAN+rVV10, with Bader's analysis of the density", "program": "our DFT code", "known_error": "In our tests on over 100 crystals, our DFT code's and VASP's mean charges of an element differed by 0.01 e in the median, and by about 0.3 e at most, in perchlorates, where our DFT code's match a calculation with all the electrons."}, "notes": ["Sites are numbered by element in the order of the structure's list, and are given only where an element's atoms differ by 0.05 e or more.", "A Bader charge is not an oxidation state: in a salt it's usually smaller, and in an alloy it also counts how the atoms share the space.", "Our own script averages the atoms' charges, and gives any maximum of the density on a bond between two like atoms of a non-metal or metalloid to those atoms.", "Electrons between the atoms, as in an electride, count as an atom's unless the density has a maximum there."], "structure": {"cell": {"a": 13.903, "b": 3.621, "c": 6.307, "beta": 116.6}, "sites": [["Zr", "2a", 0, 0, 0], ["Nb", "2d", 0, 0.5, 0.5], ["Se", "4i", 0.1292, 0, 0.7879], ["Se", "4i", 0.3694, 0, 0.6955]], "relaxed_in": "r²SCAN+rVV10", "starting_structure": "a guess, made by putting other elements into a structure that a learned potential had relaxed, and scaling its cell"}, "values": {"mean_charges_e": {"Zr": 1.93, "Nb": 1.67, "Se": -0.9}, "charges_of_unlike_sites_e": {"Se1": -0.87, "Se2": -0.93}, "mean_basin_volumes_Å3": {"Zr": 13.2, "Nb": 13.7, "Se": 28.8}}, "ground_state": {"method": "r²SCAN+rVV10", "program": "our DFT code", "energy_above_hull_meV_per_atom": 60, "magnetic_order": "none"}, "run_times": {"this_property": ["Our DFT code, r²SCAN+rVV10 single point with Bader charges (6 atoms, 648 k-points): 12 s on 16 vCPUs (AMD EPYC)."]}}